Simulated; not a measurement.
{"formula": "LaAc3Al4O12", "space_group": "R-3m", "property": "orbital make-up of the electronic states", "method": {"name": "r²SCAN, with Löwdin's projections of the states", "program": "our DFT code", "known_error": "In our tests on 61 crystals, our DFT code and VASP agreed within 0.05 eV on a centre and 1 point on a share nine times in ten, but another choice of orbitals often changes a share by 10 to 60% of itself, and typically moves a centre by 0.1 eV, or by 0.3 for an early metal's d and 0.7 for a metal's p."}, "notes": ["Our DFT code projects the states on free atoms' orbitals, made orthogonal by Löwdin's method, and our own script averages over energy, so counts and shares are approximate.", "A shell's centre is the mean energy of the middle 80% of its filled states, over all its element's atoms, and its marks are the means around their 10% and 90% points. Its count includes its share of the bonds, so a formally empty shell has one too.", "What a shell has below the lowest energy that is counted, as in the 2s bands of N, O and F, is left out, so its count can be short.", "Energies are from the valence-band top, and states are counted down to −12 eV. A shell may have gaps between its marks, so its centre is a mean and needn't be a level. Weight in a distant band can pull a mark far out, and the centre too.", "The shares of the highest filled and the lowest empty state are means over any states that are degenerate with them. Those within 0.3 eV can differ, since a flatter band nearby can outweigh that state.", "The rest of the states lies in shells that aren't named, such as most elements' outer s, or in no orbital, as between the atoms. Most metals' empty p shells aren't projected on, so their neighbours' counts and shares take in part of that weight.", "The d shells of La and Ac are wide enough to take in part of the neighbours' states, so their weight in the filled states can be too high.", "The f shell of La is empty in the free atom, so its count is mixed in from other states, and its weight in the filled states depends much on the projection.", "The f shell of Ac is empty in the free atom, so its count is mixed in from other states, and its weight in the filled states depends much on the projection.", "r²SCAN puts the empty f levels of La too low, so their share of the lowest empty states can be too high.", "The values leave out spin–orbit coupling.", "The remaining notes are on the crystal's structure and ground state.", "The gap in r²SCAN is typically 20 to 30% too narrow, by our tests.", "With spin–orbit coupling a gap in r²SCAN is usually too narrow, so it needn't be nearer the real one than the gap without."], "values": {"filled_shells": {"La 5d": {"electrons_per_atom": 1.1, "centre_eV": -2.47, "lower_mark_eV": -4.6, "upper_mark_eV": -0.9}, "La 4f": {"electrons_per_atom": 0.2, "centre_eV": -1.52, "lower_mark_eV": -4.0, "upper_mark_eV": -0.4}, "Al 3p": {"electrons_per_atom": 0.6, "centre_eV": -3.82, "lower_mark_eV": -5.5, "upper_mark_eV": -1.8}, "Ac 6d": {"electrons_per_atom": 1.1, "centre_eV": -2.56, "lower_mark_eV": -4.7, "upper_mark_eV": -1.0}, "Ac 5f": {"electrons_per_atom": 0.4, "centre_eV": -2.22, "lower_mark_eV": -5.6, "upper_mark_eV": -0.5}, "O 2p": {"electrons_per_atom": 5.0, "centre_eV": -2.07, "lower_mark_eV": -4.7, "upper_mark_eV": -0.4}}, "shares_within_0.3_eV_of_the_valence_band_top_percent": {"O 2p": 94, "Ac 5f": 1, "Ac 6d": 1, "the rest": 3}, "shares_within_0.3_eV_of_the_conduction_band_bottom_percent": {"Ac 6d": 44, "La 5d": 30, "La 4f": 17, "O 2p": 1, "Ac 5f": 1, "the rest": 7}, "shares_of_the_highest_filled_state_percent": {"O 2p": 94, "Ac 5f": 1, "the rest": 4}, "shares_of_the_lowest_empty_state_percent": {"Ac 6d": 55, "La 5d": 36, "the rest": 9}}, "structure": {"cell": {"a": 5.437, "c": 26.627}, "sites": [["La", "3a", 0, 0, 0], ["Al", "6c", 0, 0, 0.1246], ["Al", "6c", 0, 0, 0.3746], ["Ac", "3b", 0, 0, 0.5], ["Ac", "6c", 0, 0, 0.2505], ["O", "9d", 0.5, 0, 0.5], ["O", "9e", 0.5, 0, 0], ["O", "18h", 0.1657, 0.8343, 0.0825]], "relaxed_in": "r²SCAN", "starting_structure": "a guess, made by putting other elements into another crystal's structure, and relaxing or resizing it with learned potentials"}, "ground_state": {"method": "r²SCAN", "program": "our DFT code", "energy_above_hull_meV_per_atom": 4, "magnetic_order": "none"}, "run_times": {"this_property": ["Our DFT code, r²SCAN single point with density of states (20 atoms, 6×6×6 k-mesh, 12×12×12 k-mesh for the density of states): 33 s on 16 vCPUs (AMD EPYC)."]}}